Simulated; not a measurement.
{"property": "how strain changes a point defect's energies", "host": "4H-SiC", "formula": "SiC", "defect": "B on a site of C paired with an interstitial C", "symbol": "B_C–C_i", "method": "Plane-wave PAW DFT, in a supercell of 160 sites with one k-point away from Γ, Gaussian smearing of 0.01 eV and no symmetry, at 0 K and without vibrations, dispersion or spin–orbit coupling. Each charge starts from its own lowest site, structure and spin, which a search of many sites, rebonded shapes and random moves had found in r²SCAN and HSE06, without strain and with an older build. HSE06 relaxed the atoms to 0.005 eV/Å without strain, and to 0.01 at each strain of the series. DD-r²SCAN and r²SCAN each moved the atoms again, without strain. Each method has its own lattice and elastic constants, and its cutoff's middle is 390 eV in HSE06, 450 eV in DD-r²SCAN and 450 eV in r²SCAN. DD-r²SCAN is a dielectric-dependent global hybrid on r²SCAN, whose 15.1% of exact exchange is the inverse of r²SCAN's optical permittivity. G₀W₀ gives only the slope of the host's gap, on r²SCAN's orbitals and lattice and among 6×6×2 k-points. Each relaxed cell was searched for lower electronic states. A strained one starts from the unstrained structure and magnetic order, so another form may come lower under strain. Dipoles come from the stress less the perfect supercell's, averaged over the defect's own symmetry. Charged formation energies have Kumagai and Oba's correction, with r²SCAN's static permittivity and its slope in the strain. Their dipoles take the band edge's own slope, in place of the program's estimated offset.", "known_error": "Against measurements, and as a share of their mean size, HSE06 missed the volumes of 12 dopants in Si, Ge, GaAs and diamond by 20% on average, the pressure shifts of 16 levels in Si, Ge, GaAs and InP by 19%, and the traceless dipoles of 6 defects in Si and diamond by 26%, with every clear sign right. Most of those levels' shifts are largely the band's own. No other host was checked, and so no oxide or nitride.", "definitions": "Strain and stress are positive in tension. The conventional cell's a lies along x and its b in the plane of x and y, and tensors are listed as xx, yy, zz, yz, xz and xy. The elastic dipole is minus the formation energy's slope in the strain, with the atoms' chemical potentials fixed. The relaxation volume is that energy's slope in the pressure, where 1 Å³ is 6.24 meV/GPa. It's the crystal's change of volume at a fixed number of sites. An atom's listed neighbours are only its nearest, and may leave out bonds that are over about a tenth longer. A charged defect's values depend on where its electrons go, and have the Fermi level tied to the valence band's top unless they name the conduction band. Where a strain splits either edge, dipoles and slopes take its mean, while the series takes the highest valence state and the lowest conduction one. Under biaxial strain the crystal is a film on the named plane with a free face, and under uniaxial stress a bar along the named direction with free sides, both by linear elasticity. Slopes are for the printed orientation under each equivalent plane or direction. The series takes at each sign the one that lowers the energy most, as if the defect could turn. The values hold only for the printed form and its copies under the host's symmetry. Any form on an unlike site or along an unlike bond (basal instead of along c, or the reverse) wasn't strained, though it can lie close in energy and have slopes of the other sign.", "notes": ["By the search it can also take the charge +1, +2 and +3, at which it wasn't strained."], "host_crystal": {"space_group": "P6_3mc", "a_b_c_Å": {"HSE06": [3.073, 3.073, 10.056], "DD-r²SCAN": [3.069, 3.069, 10.048], "r²SCAN": [3.078, 3.078, 10.077]}, "volume_per_atom_Å3": {"HSE06": 10.28, "DD-r²SCAN": 10.25, "r²SCAN": 10.33}, "bulk_modulus_GPa": {"HSE06": 233, "DD-r²SCAN": 235, "r²SCAN": 227}, "elastic_constants_in_HSE06_GPa": {"C11": 528, "C12": 115, "C13": 58, "C33": 577, "C44": 171, "C66": 207}, "band_gap_eV": {"HSE06": 3.15, "DD-r²SCAN": 3.51, "r²SCAN": 2.61}, "gap_under_pressure_meV_per_GPa": {"HSE06": 2.4, "DD-r²SCAN": 3.0, "r²SCAN": 2.2, "G₀W₀": 4.4}, "dipole_to_add_per_unit_charge_for_the_conduction_band_in_HSE06_eV": [-2.6, -2.6, 6.7, 0.0, 0.0, 0.0]}, "states": [{"charge": -1, "net_spin_μB": 0, "structure_in_HSE06": {"point_group_within_0.1_Å": "m", "in_words": "One B has 1 C at 1.45 Å and 2 Si at 1.88 to 1.89 Å, and lies 0.44 Å from a site of C, which in the perfect crystal has 4 neighbours at a mean 1.88 Å. One C lies between the sites, with 1 B at 1.45 Å and 3 Si at 1.78 to 1.93 Å. The host's other largest moves are Si by 0.30 Å.", "nearest_atoms_Å": ["C 0.00 0.41 0.59", "B 0.00 -0.41 -0.59", "Si -1.65 1.02 0.41", "Si 1.66 1.03 0.41", "Si 0.00 -0.05 -2.44", "Si -0.01 -2.09 0.26", "Si 0.00 0.01 2.48"]}, "Bader_charges_and_volumes_in_HSE06": "B -0.60 e and 10.7 Å³; C -2.86 e and 13.7 Å³; the perfect host's C -2.86 e and 16.3 Å³; the perfect host's Si +2.86 e and 4.3 Å³", "elastic_dipole_eV": {"HSE06": [16.0, 27.8, 22.5, 1.4, 0.0, 0.0], "DD-r²SCAN": [16.3, 28.5, 23.1, 1.7, 0.0, 0.0], "r²SCAN": [15.6, 27.6, 22.4, 1.6, 0.0, 0.0]}, "relaxation_volume_Å3": {"HSE06": 15.2, "DD-r²SCAN": 15.4, "r²SCAN": 15.5}, "relaxation_volume_with_the_Fermi_level_at_the_conduction_band_Å3": {"HSE06": 14.8, "DD-r²SCAN": 14.9, "r²SCAN": 15.1}, "slopes_of_the_formation_energy": {"meV_per_%_of_biaxial_strain": {"(0 0 1)": {"HSE06": -393, "DD-r²SCAN": -405, "r²SCAN": -393}}, "meV_per_%_of_strain_under_uniaxial_stress": {"[1 0 0]": {"HSE06": -84, "DD-r²SCAN": -88, "r²SCAN": -85}, "[1 1 0], [0 1 0]": {"HSE06": -191, "DD-r²SCAN": -198, "r²SCAN": -193}}}}], "agreement_of_the_methods": "Each of the defect's volumes and slopes has 3 methods. Of the 5 that aren't close to zero, they agree on every sign, and their range is a median 3% of the largest size.", "series_in_HSE06": {"hydrostatic_pressure": {"volume_change_%": [-1.5, 0.0, 1.5], "pressure_GPa": [3.6, 0.0, -3.38], "band_gap_eV": [3.154, 3.146, 3.137], "charge_-1": {"change_in_formation_energy_meV": [335, 0, -329], "mean_distance_from_B_to_its_1_nearest_C_Å": [1.442, 1.446, 1.45], "mean_distance_from_C_to_its_1_nearest_B_Å": [1.442, 1.446, 1.45]}}, "biaxial_strain_on_(0 0 1)": {"strain_%": [-2.0, -1.0, 0.0, 1.0, 2.0], "stress_GPa": [-13.71, -6.58, 0.0, 6.06, 11.62], "volume_change_per_unit_strain": 1.8, "band_gap_eV": [2.986, 3.073, 3.146, 3.145, 3.042], "rise_of_the_valence_top_beyond_its_mean_slope_meV": [14, 3, 0, 62, 158], "charge_-1": {"change_in_formation_energy_meV": [748, 385, 0, -459, -956], "mean_distance_from_B_to_its_1_nearest_C_Å": [1.441, 1.443, 1.446, 1.448, 1.451], "mean_distance_from_C_to_its_1_nearest_B_Å": [1.441, 1.443, 1.446, 1.448, 1.451]}}, "uniaxial_stress_along_[1 0 0]_unless_another_is_named": {"strain_%": [-1.0, 0.0, 1.0], "stress_GPa": [-5.12, 0.0, 4.87], "volume_change_per_unit_strain": 0.71, "band_gap_eV": [3.04, 3.146, 3.068], "rise_of_the_valence_top_beyond_its_mean_slope_meV": [55, 0, 50], "charge_-1": {"direction": ["[1 0 0]", null, "[1 1 0]"], "change_in_formation_energy_meV": [25, 0, -250], "mean_distance_from_B_to_its_1_nearest_C_Å": [1.443, 1.446, 1.446], "mean_distance_from_C_to_its_1_nearest_B_Å": [1.443, 1.446, 1.446]}}}, "run_times": ["HSE06 relaxation and search for lower states of the perfect supercell, in the DFT code (160 atoms): 23 s on one H100.", "HSE06 relaxation and search for lower states, in the DFT code (161 atoms): 21 s on one H100.", "HSE06 relaxations and searches for lower states under strain of the perfect supercell, in the DFT code, 4 runs (160 atoms): 32 to 58 s each on one H200.", "HSE06 relaxations and searches for lower states under strain, in the DFT code (161 atoms): 139 s on one H100.", "DD-r²SCAN relaxation and search for lower states of the perfect supercell, in the DFT code (160 atoms): 25 s on one H200.", "DD-r²SCAN relaxation and search for lower states, in the DFT code (161 atoms): 41 s on one H100.", "r²SCAN relaxation and search for lower states of the perfect supercell, in the DFT code (160 atoms): 68 s on 8 vCPUs (AMD EPYC).", "r²SCAN relaxation and search for lower states, in the DFT code (161 atoms): 79 s on 8 vCPUs (AMD EPYC)."]}